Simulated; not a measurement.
{"material": "I-42m Cu₂CdSnTe₄(101) on F-43m GaP(110)", "family": "junctions of semiconductors and insulators", "design": {"substrate": "GaP", "film": "Cu2CdSnTe4", "fit": 1}, "method": "One abrupt interface between two stoichiometric slabs in vacuum, at 0 K, with the film strained to the substrate. Indices are on the axes of each space group's standard setting. Each crystal was relaxed beforehand in r²SCAN+rVV10 in VASP. The learned potential PET-MAD ranked its faces and endings, and with D3 chose the arrangement, and but for magnetic metals and some other magnets set the film's thinning and inner displacements and each slab's far face, which DFT holds as they are. r²SCAN+rVV10 in our DFT code (PAW, 480 eV, dipole correction) relaxed up to 6 Å on each side of the interface, and the same atoms of each slab alone, for up to three pairs of endings. The values are those of the pair with the highest work of separation less the cost of its two cuts, which is the potential's less what the bare slabs gain in DFT. Band edges are those of the unstrained bulk crystals in HSE06, plus any spin–orbit shift from r²SCAN in VASP, lined up by the atoms' potentials in each slab's middle, and followed to the interface along any field there.", "check_against_measurements": {"summary": "The valence offsets were compared with published measurements on 103 pairs, whatever face was measured, and the conduction offsets on 40, many of them derived from measured gaps. They were 0.91 and 0.93 eV off (root mean square). Half of the valence offsets were within 0.38 eV, but 19 missed by over 1 eV, and the worst by 3.9 eV. Sorted afterwards, those with a face that is said to be made neutral by a partly filled plane, or with a warning of a field, did no better than predicting no change, and those with a gap of over 6 eV were about 1.2 eV off. The work and the dipole are unchecked. About a fifth of the library was added after this comparison: most of its magnets, ordered alloys and semimetals, every crystal of over 24 atoms, and those with Pr, Nd or a noble gas.", "properties": {"valence offset": {"bar": "missed, with a mean error in a change of 0.92 eV, against a bar of 0.35 and 1.76 for predicting no change", "least_change_taken_as_resolved": "0.95 eV"}, "conduction offset": {"bar": "missed, with a mean error in a change of 0.70 eV, against a bar of 0.35 and 1.42 for predicting no change", "least_change_taken_as_resolved": "0.95 eV"}}}, "known_limit": "Our DFT code often warns that a k-mesh, which is shifted off Γ, lacks the crystal's symmetry. For 107 bulk crystals with that warning, the HSE06 gaps were within 0.1 eV of VASP's. Its effect on the slabs is untested.", "warnings": ["Spin–orbit coupling may close or invert Cu₂CdSnTe₄'s gap, which these edges don't allow for, so they may be out by a few tenths of an eV.", "Nothing tests how far the two crystals would react in time, or whether this interface could be grown. Other faces, endings or oxygen contents can give very different values."], "caution": "Some of these results are doubtful; see the notes after them.", "substrate": {"formula": "GaP", "space_group": "F-43m", "lattice_lengths_A": [5.434, 5.434, 5.434], "face": "(110)", "cells_in_the_ending": 1, "outer_planes_before_relaxing": "GaP, GaP at 1.9 Å", "on_the_relaxed_bare_face": "each element's outermost atom lies at a depth of 0.0 Å for P and 0.6 Å for Ga", "hse06_gap_eV": 2.21, "r2scan_rvv10_gap_without_spin_orbit_coupling_eV": 1.79, "spin_orbit_coupling_included": true, "bare_ionisation_energy_eV": 5.75, "bare_electron_affinity_eV": 3.53}, "film": {"formula": "Cu2CdSnTe4", "space_group": "I-42m", "lattice_lengths_A": [6.214, 6.214, 12.35], "face": "(101)", "cells_in_the_ending": 1, "outer_planes_before_relaxing": "Te, Sn at 0.6 Å, Te at 1.2 Å, Cu at 2.0 Å", "on_the_relaxed_bare_face": "each element's outermost atom lies at a depth of 0.0 Å for Te, 0.9 Å for Sn, 1.8 Å for Cu and 3.2 Å for Cd", "note": "The lattice lengths are the unstrained crystal's, and the bare levels the strained film's.", "hse06_gap_eV": 0.51, "r2scan_rvv10_gap_without_spin_orbit_coupling_eV": 0.17, "spin_orbit_coupling_included": true, "bare_ionisation_energy_eV": 5.08, "bare_electron_affinity_eV": 4.57}, "fit": "3 cells of Cu₂CdSnTe₄(101) on 6 of GaP(110), with [13-1] along [1-1-4], in 125.3 Å² and 216 atoms; the film is strained by +1.0% and −3.7% in the plane and +1.1% along its normal", "values": {"valence_offset_eV": 0.84, "conduction_offset_eV": -0.86, "work_of_separation_J_per_m2": 0.81, "shortest_distance_across_A": 2.47, "interface_dipole_eV": 0.17, "alignment": "straddling (type I), with the lower conduction edge in Cu₂CdSnTe₄ and the higher valence edge in Cu₂CdSnTe₄"}, "standard_errors": {}, "definitions": {"valence_offset_eV": "The film's valence edge less the substrate's.", "conduction_offset_eV": "The film's conduction edge less the substrate's.", "work_of_separation_J_per_m2": "The energy to part the interface into two relaxed slabs, with the film still strained.", "shortest_distance_across_A": "The shortest distance between an atom of the substrate and one of the film.", "interface_dipole_eV": "How far joining raises the film's levels against the substrate's, from where a common vacuum level puts them."}, "search": ["the learned potential PET-MAD, with D3's dispersion, relaxed 64 placings of 2 pairs of endings, and has a work of separation of 0.77 J/m² for this one", "GaP ends, before relaxing and in one cell of its face, in GaP, GaP at 1.9 Å", "Cu₂CdSnTe₄ ends, before relaxing and in one cell of its face, in Te, Sn at 0.6 Å, Te at 1.2 Å, Cu at 2.0 Å"], "other_endings": ["in the same DFT with Cu₂CdSnTe₄ ending in Cu, Te at 0.8 Å, Cd at 1.4 Å, Te at 2.0 Å, which ranks 0.09 J/m² behind: valence offset +0.78 eV, conduction offset −0.92 eV, dipole +0.24 eV and work of separation 0.75 J/m², with a bare ionisation energy of 5.20 eV for Cu₂CdSnTe₄ and Cu–P nearest across (its joined cell's furthest atom, of Te, moved 1.36 Å; less sure, for a rearranged joined cell, a rearranged bare slab and the start of a reaction or of mixing)"], "bonding": "shortest distance across 2.47 Å (Te–P, the film's atom first); contacts within 1.17 times their covalent radii and 0.7 Å of both atoms' shortest: Te–P 1.6 per nm² at 2.47–2.63 Å, Te–Ga 3.2 per nm² at 2.57–2.82 Å, Sn–P 2.4 per nm² at 2.60–2.71 Å, Sn–Ga 0.8 per nm² at 2.71 Å", "structure": {"cell_A": [[3.843, 10.869, 0.0], [-11.528, 0.0, 0.0], [0.0, 0.0, 53.76]], "symbols": "Ga P Ga P Ga P Ga P Ga P Ga P Ga P Ga P Ga P Ga P Ga P Ga P Ga P Ga P Ga P Ga P Ga P Ga P Ga P Ga P Ga P Ga P Ga P Ga P Ga P Ga P Ga P Ga P Ga P Ga P Ga P Ga P Ga P Ga P Ga P Ga P Ga P Ga P Ga P Ga P Ga P Ga P Ga P Ga P Ga P Ga P Ga P Ga P Ga P Ga P Ga P Ga P Ga P Ga P Ga P Ga P Ga P Ga P Ga P Ga P Cu Te Cd Te Cu Te Sn Te Cu Te Cd Te Cu Te Sn Te Cu Te Cd Te Cu Te Sn Te Cu Te Cd Te Cu Te Sn Te Cu Te Cd Te Cu Te Sn Te Cu Te Cd Te Cu Te Sn Te Cu Te Cd Te Cu Te Sn Te Cu Te Cd Te Cu Te Sn Te Cu Te Cd Te Cu Te Sn Te Cu Te Cd Te Cu Te Sn Te Cu Te Cd Te Cu Te Sn Te Cu Te Cd Te Cu Te Sn Te", "substrate_atoms": 120, "positions_from_the_learned_potential_A": [[-5.77, 2.34, 7.29], [-7.69, 1.2, 6.69], [-7.69, 0.0, 8.74], [-5.77, 4.08, 8.83], [-5.76, 2.7, 10.76], [-7.69, 1.34, 10.72], [-7.69, 0.0, 12.65], [-5.76, 4.08, 12.65], [-5.76, 2.72, 14.58], [-7.69, 1.36, 14.58], [-7.69, 0.0, 16.5], [-5.76, 4.08, 16.5], [-5.76, 2.72, 18.42], [-7.69, 1.36, 18.42], [-7.67, 0.02, 20.34], [-5.76, 4.07, 20.36], [-5.73, 2.76, 22.33], [-7.65, 1.38, 22.27], [-7.77, 0.11, 24.24], [-5.83, 3.87, 24.42], [-5.77, 7.77, 7.29], [-7.69, 6.64, 6.69], [-7.69, 5.44, 8.74], [-5.77, 9.51, 8.83], [-5.76, 8.14, 10.76], [-7.69, 6.77, 10.72], [-7.69, 5.43, 12.65], [-5.76, 9.51, 12.65], [-5.76, 8.15, 14.58], [-7.69, 6.79, 14.58], [-7.69, 5.43, 16.5], [-5.76, 9.51, 16.5], [-5.76, 8.15, 18.42], [-7.69, 6.79, 18.42], [-7.68, 5.43, 20.31], [-5.73, 9.51, 20.31], [-5.71, 8.18, 22.23], [-7.66, 6.89, 22.2], [-7.52, 5.21, 23.73], [-5.85, 9.64, 24.1], [-1.93, 2.34, 7.29], [-3.85, 1.2, 6.69], [-3.84, 0.0, 8.74], [-1.92, 4.08, 8.83], [-1.92, 2.7, 10.76], [-3.84, 1.34, 10.72], [-3.84, 0.0, 12.65], [-1.92, 4.08, 12.65], [-1.92, 2.72, 14.58], [-3.84, 1.36, 14.58], [-3.84, 0.0, 16.5], [-1.92, 4.08, 16.5], [-1.92, 2.72, 18.42], [-3.84, 1.36, 18.42], [-0.01, 10.85, 20.32], [-1.95, 4.09, 20.31], [-1.91, 2.67, 22.17], [-3.85, 1.33, 22.22], [-0.09, 10.84, 24.14], [-1.79, 3.87, 24.14], [-1.93, 7.77, 7.29], [-3.85, 6.64, 6.69], [-3.84, 5.44, 8.74], [-1.92, 9.51, 8.83], [-1.92, 8.14, 10.76], [-3.84, 6.77, 10.72], [-3.84, 5.43, 12.65], [-1.92, 9.51, 12.65], [-1.92, 8.15, 14.58], [-3.84, 6.79, 14.58], [-3.84, 5.43, 16.5], [-1.92, 9.51, 16.5], [-1.92, 8.15, 18.42], [-3.84, 6.79, 18.42], [-3.86, 5.46, 20.38], [-1.94, 9.5, 20.34], [-2.02, 8.16, 22.27], [-3.86, 6.71, 22.41], [-3.84, 5.06, 24.26], [-2.06, 9.53, 24.22], [-9.61, 2.34, 7.29], [-0.01, 1.2, 6.69], [-0.0, 0.0, 8.74], [-9.61, 4.08, 8.83], [-9.61, 2.7, 10.76], [-0.0, 1.34, 10.72], [0.0, 0.0, 12.65], [-9.61, 4.08, 12.65], [-9.61, 2.72, 14.58], [-0.0, 1.36, 14.58], [0.0, 0.0, 16.5], [-9.61, 4.08, 16.5], [-9.61, 2.72, 18.42], [-0.0, 1.36, 18.42], [-7.67, 10.83, 20.29], [-9.61, 4.09, 20.34], [-9.57, 2.7, 22.25], [0.03, 1.36, 22.15], [-0.16, 0.07, 24.06], [-9.55, 4.16, 24.1], [1.92, 7.77, 7.29], [-0.01, 6.64, 6.69], [-0.0, 5.44, 8.74], [1.92, 9.51, 8.83], [1.92, 8.14, 10.76], [-0.0, 6.77, 10.72], [-0.0, 5.43, 12.65], [1.92, 9.51, 12.65], [1.92, 8.15, 14.58], [-0.0, 6.79, 14.58], [-0.0, 5.43, 16.5], [1.92, 9.51, 16.5], [1.92, 8.15, 18.42], [-0.0, 6.79, 18.42], [-0.02, 5.43, 20.3], [1.92, 9.5, 20.39], [1.88, 8.11, 22.33], [-0.07, 6.84, 22.18], [-0.02, 5.36, 23.93], [1.85, 9.49, 24.32], [-0.76, 9.62, 46.19], [-8.13, 6.05, 47.07], [-1.44, 4.61, 45.45], [-3.68, 6.35, 45.16], [-3.46, 8.93, 44.65], [0.51, 5.67, 43.7], [0.44, 8.4, 43.1], [-2.09, 9.31, 42.5], [-0.59, 4.48, 41.68], [2.16, 8.63, 40.89], [-2.86, 7.75, 40.29], [0.93, 4.96, 39.68], [1.21, 7.37, 38.87], [-1.14, 7.93, 38.06], [-1.09, 10.64, 37.49], [2.75, 7.89, 36.9], [-2.15, 6.68, 36.07], [-4.52, 7.2, 35.28], [1.99, 6.32, 34.68], [-0.62, 7.15, 34.07], [-0.34, 9.56, 33.26], [-7.82, 6.51, 32.45], [-1.37, 5.59, 31.88], [-3.92, 6.47, 31.28], [-3.74, 8.87, 30.48], [0.4, 6.0, 29.8], [0.59, 8.69, 28.89], [-2.12, 9.42, 28.59], [-0.63, 4.84, 27.71], [2.45, 9.56, 26.88], [-2.43, 7.98, 26.26], [0.24, 6.71, 26.12], [0.52, 2.37, 46.19], [-3.0, 9.67, 47.07], [-7.84, 8.23, 45.45], [1.44, 9.97, 45.16], [-2.18, 1.69, 44.65], [-5.9, 9.29, 43.7], [-9.8, 1.15, 43.1], [-0.81, 2.06, 42.5], [-7.0, 8.1, 41.68], [-8.09, 1.38, 40.89], [-1.58, 0.5, 40.29], [-5.47, 8.58, 39.68], [-9.04, 0.12, 38.87], [0.14, 0.69, 38.06], [0.19, 3.4, 37.49], [-7.5, 0.65, 36.9], [2.98, 10.3, 36.07], [0.6, 10.83, 35.28], [-4.41, 9.94, 34.68], [-7.03, 10.78, 34.07], [-10.59, 2.32, 33.26], [-2.7, 10.13, 32.45], [-7.77, 9.22, 31.88], [1.2, 10.09, 31.28], [-2.43, 1.64, 30.46], [-6.12, 9.34, 29.62], [-9.74, 1.21, 28.98], [-0.8, 2.4, 28.59], [-7.2, 8.1, 27.62], [-7.96, 1.39, 26.63], [-1.2, 1.83, 25.87], [-5.44, 7.9, 25.8], [-5.88, 5.99, 46.19], [-1.72, 2.43, 47.07], [-6.56, 0.98, 45.45], [-8.8, 2.73, 45.16], [-8.58, 5.31, 44.65], [-4.61, 2.05, 43.7], [-4.68, 4.77, 43.1], [-7.22, 5.69, 42.5], [-5.72, 0.86, 41.68], [-2.97, 5.01, 40.89], [-7.99, 4.13, 40.29], [-4.19, 1.34, 39.68], [-3.91, 3.74, 38.87], [-6.27, 4.31, 38.06], [-6.22, 7.02, 37.49], [-2.37, 4.27, 36.9], [-7.27, 3.05, 36.07], [-9.64, 3.58, 35.28], [-3.13, 2.7, 34.68], [-5.74, 3.53, 34.07], [-5.47, 5.94, 33.26], [-1.42, 2.88, 32.45], [-6.49, 1.97, 31.88], [-9.05, 2.84, 31.28], [-8.77, 5.25, 30.43], [-4.79, 2.3, 29.73], [-5.07, 5.03, 29.09], [-7.63, 5.64, 28.18], [-5.74, 0.94, 27.82], [-3.18, 5.32, 27.01], [-9.57, 3.9, 26.72], [-3.99, 1.66, 26.08]], "relaxed_positions_A": [[-5.77, 2.34, 7.29], [-7.69, 1.2, 6.69], [-7.69, 0.0, 8.74], [-5.77, 4.08, 8.83], [-5.76, 2.7, 10.76], [-7.69, 1.34, 10.72], [-7.69, 0.0, 12.65], [-5.76, 4.08, 12.65], [-5.76, 2.72, 14.58], [-7.69, 1.36, 14.58], [-7.69, 0.0, 16.5], [-5.76, 4.08, 16.5], [-5.76, 2.72, 18.42], [-7.69, 1.36, 18.42], [-7.67, 0.01, 20.35], [-5.76, 4.07, 20.36], [-5.74, 2.75, 22.34], [-7.65, 1.37, 22.27], [-7.76, 0.11, 24.25], [-5.82, 3.85, 24.41], [-5.77, 7.77, 7.29], [-7.69, 6.64, 6.69], [-7.69, 5.44, 8.74], [-5.77, 9.51, 8.83], [-5.76, 8.14, 10.76], [-7.69, 6.77, 10.72], [-7.69, 5.43, 12.65], [-5.76, 9.51, 12.65], [-5.76, 8.15, 14.58], [-7.69, 6.79, 14.58], [-7.69, 5.43, 16.5], [-5.76, 9.51, 16.5], [-5.76, 8.15, 18.42], [-7.69, 6.79, 18.42], [-7.68, 5.43, 20.32], [-5.73, 9.5, 20.32], [-5.72, 8.18, 22.26], [-7.67, 6.89, 22.22], [-7.52, 5.2, 23.75], [-5.86, 9.66, 24.12], [-1.93, 2.34, 7.29], [-3.85, 1.2, 6.69], [-3.84, 0.0, 8.74], [-1.92, 4.08, 8.83], [-1.92, 2.7, 10.76], [-3.84, 1.34, 10.72], [-3.84, 0.0, 12.65], [-1.92, 4.08, 12.65], [-1.92, 2.72, 14.58], [-3.84, 1.36, 14.58], [-3.84, 0.0, 16.5], [-1.92, 4.08, 16.5], [-1.92, 2.72, 18.42], [-3.84, 1.36, 18.42], [-0.02, 10.85, 20.32], [-1.94, 4.08, 20.32], [-1.91, 2.66, 22.18], [-3.85, 1.31, 22.23], [-0.08, 10.83, 24.17], [-1.78, 3.88, 24.14], [-1.93, 7.77, 7.29], [-3.85, 6.64, 6.69], [-3.84, 5.44, 8.74], [-1.92, 9.51, 8.83], [-1.92, 8.14, 10.76], [-3.84, 6.77, 10.72], [-3.84, 5.43, 12.65], [-1.92, 9.51, 12.65], [-1.92, 8.15, 14.58], [-3.84, 6.79, 14.58], [-3.84, 5.43, 16.5], [-1.92, 9.51, 16.5], [-1.92, 8.15, 18.42], [-3.84, 6.79, 18.42], [-3.86, 5.46, 20.39], [-1.94, 9.49, 20.35], [-2.01, 8.15, 22.29], [-3.86, 6.71, 22.43], [-3.84, 5.05, 24.27], [-2.05, 9.53, 24.21], [-9.61, 2.34, 7.29], [-0.01, 1.2, 6.69], [-0.0, 0.0, 8.74], [-9.61, 4.08, 8.83], [-9.61, 2.7, 10.76], [-0.0, 1.34, 10.72], [0.0, 0.0, 12.65], [-9.61, 4.08, 12.65], [-9.61, 2.72, 14.58], [0.0, 1.36, 14.58], [0.0, 0.0, 16.5], [-9.61, 4.08, 16.5], [-9.61, 2.72, 18.42], [0.0, 1.36, 18.42], [-7.67, 10.82, 20.3], [-9.61, 4.08, 20.35], [-9.57, 2.7, 22.26], [0.03, 1.35, 22.16], [-0.16, 0.09, 24.11], [-9.54, 4.13, 24.13], [1.92, 7.77, 7.29], [-0.01, 6.64, 6.69], [-0.0, 5.44, 8.74], [1.92, 9.51, 8.83], [1.92, 8.14, 10.76], [-0.0, 6.77, 10.72], [0.0, 5.43, 12.65], [1.92, 9.51, 12.65], [1.92, 8.15, 14.58], [0.0, 6.79, 14.58], [0.0, 5.43, 16.5], [1.92, 9.51, 16.5], [1.92, 8.15, 18.42], [0.0, 6.79, 18.42], [-0.01, 5.43, 20.31], [1.92, 9.5, 20.38], [1.88, 8.13, 22.34], [-0.06, 6.84, 22.19], [0.01, 5.35, 23.94], [1.86, 9.5, 24.34], [-0.77, 9.62, 46.19], [-8.14, 6.06, 47.08], [-1.45, 4.61, 45.46], [-3.69, 6.36, 45.17], [-3.47, 8.94, 44.65], [0.49, 5.68, 43.71], [0.43, 8.41, 43.11], [-2.11, 9.32, 42.5], [-0.61, 4.49, 41.69], [2.14, 8.64, 40.9], [-2.88, 7.76, 40.3], [0.92, 4.97, 39.69], [1.2, 7.37, 38.88], [-1.16, 7.94, 38.07], [-1.11, 10.65, 37.5], [2.74, 7.9, 36.9], [-2.16, 6.69, 36.08], [-4.54, 7.21, 35.29], [1.98, 6.33, 34.69], [-0.64, 7.16, 34.07], [-0.36, 9.57, 33.27], [-7.83, 6.51, 32.46], [-1.38, 5.6, 31.88], [-3.94, 6.48, 31.29], [-3.74, 8.87, 30.49], [0.37, 6.0, 29.8], [0.61, 8.69, 28.91], [-2.1, 9.43, 28.62], [-0.71, 4.86, 27.73], [2.46, 9.57, 26.9], [-2.43, 8.0, 26.28], [0.22, 6.71, 26.12], [0.51, 2.38, 46.19], [-3.02, 9.68, 47.08], [-7.86, 8.24, 45.46], [1.43, 9.98, 45.17], [-2.19, 1.7, 44.65], [-5.91, 9.3, 43.71], [-9.82, 1.16, 43.11], [-0.83, 2.07, 42.5], [-7.01, 8.11, 41.69], [-8.11, 1.39, 40.9], [-1.6, 0.51, 40.3], [-5.49, 8.59, 39.69], [-9.05, 0.13, 38.88], [0.12, 0.69, 38.07], [0.17, 3.4, 37.5], [-7.51, 0.66, 36.9], [2.96, 10.31, 36.08], [0.59, 10.83, 35.29], [-4.43, 9.95, 34.69], [-7.04, 10.78, 34.07], [-10.6, 2.32, 33.27], [-2.71, 10.14, 32.46], [-7.78, 9.22, 31.88], [1.18, 10.1, 31.29], [-2.44, 1.65, 30.47], [-6.11, 9.38, 29.64], [-9.74, 1.23, 28.98], [-0.81, 2.39, 28.59], [-7.18, 8.12, 27.66], [-7.91, 1.37, 26.62], [-1.18, 1.88, 25.86], [-5.43, 7.92, 25.82], [-5.9, 6.0, 46.19], [-1.74, 2.44, 47.08], [-6.57, 0.99, 45.46], [-8.82, 2.74, 45.17], [-8.6, 5.32, 44.65], [-4.63, 2.06, 43.71], [-4.7, 4.78, 43.11], [-7.23, 5.69, 42.5], [-5.73, 0.87, 41.69], [-2.98, 5.01, 40.9], [-8.0, 4.13, 40.3], [-4.21, 1.34, 39.69], [-3.93, 3.75, 38.88], [-6.28, 4.32, 38.07], [-6.23, 7.03, 37.5], [-2.39, 4.28, 36.9], [-7.28, 3.06, 36.08], [-9.66, 3.59, 35.29], [-3.15, 2.71, 34.69], [-5.76, 3.54, 34.07], [-5.48, 5.95, 33.27], [-1.43, 2.89, 32.46], [-6.5, 1.98, 31.88], [-9.06, 2.85, 31.29], [-8.8, 5.26, 30.45], [-4.79, 2.32, 29.74], [-5.11, 5.05, 29.12], [-7.64, 5.66, 28.2], [-5.68, 0.93, 27.83], [-3.22, 5.35, 27.01], [-9.55, 3.85, 26.8], [-3.97, 1.67, 26.09]], "largest_force_eV_per_A": 0.043}, "notes_on_the_results": {"warnings": ["The joined cell has rearranged, moving an atom of Te in Cu₂CdSnTe₄ by 1.9 Å, and another search could end elsewhere."]}, "run_times": ["structure search with the learned potential PET-MAD and D3 (216 atoms): 534 s on 16 vCPUs (AMD EPYC).", "r²SCAN+rVV10 potentials and edges of a bulk crystal in our DFT code, 2 runs (2 to 8 atoms): 3 to 8 s each on 16 vCPUs (AMD EPYC).", "HSE06 band edges of a bulk crystal in our DFT code, 2 runs (2 to 8 atoms): 8 to 22 s each on 16 vCPUs (Intel Xeon).", "r²SCAN+rVV10 relaxation of a slab in our DFT code, 5 runs (96 to 216 atoms): 69 to 1,893 s each on 16 vCPUs (AMD EPYC, Intel Xeon).", "r²SCAN+rVV10 single point of a slab in our DFT code, 5 runs (96 to 216 atoms): 43 to 391 s each on 16 vCPUs (AMD EPYC)."]}